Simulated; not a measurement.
{"material": "Pm-3m ScPd₃(111) on Fdd2 PdF₄(100)", "family": "metals on semiconductors and insulators", "design": {"substrate": "PdF4", "film": "ScPd3", "fit": 1}, "method": "Our DFT code. r²SCAN+rVV10 with PAW at 480 eV and a dipole correction, on two stoichiometric slabs that meet at one interface, in vacuum. A metal's slab is about 12 Å thick, and another's about 18 to 22 Å, or less in the densest crystals. The learned potential PET-MAD, with D3, thins the strained film, relaxes each slab's far face, and searches the placings of a few stored endings. It moves a magnetic metal, and some other magnets, only as a whole, and those thin as a usual metal does. For up to three pairs of endings, DFT then relaxes up to 6 Å on each side of the interface, with the rest of the film rigid, and the same atoms of each slab alone. The values are those of the pair with the highest work of separation less the cost of its two cuts, which is the potential's less what the bare slabs gain in DFT. Band edges are the unstrained bulk crystals' in HSE06, plus spin–orbit shifts from r²SCAN in VASP where an element is as heavy as Cu (in a magnet, only with Se, Br, Te or I). They are lined up by the atoms' potentials in each slab's middle, and followed to the interface along any field there. Where a metal's carriers enter r²SCAN's own bands, they are read just behind the relaxed atoms. The crystals were relaxed once beforehand in VASP's r²SCAN+rVV10, and PET-MAD ranked their faces.", "check_against_measurements": {"summary": "The barriers were compared with published measurements on 249 pairs, whatever face was measured and with a pair's two barriers related by its measured gap, and were 0.45 eV off for electrons and 0.53 for holes (root mean square), with the largest misses on wide gaps. Their differences between two substrates under one metal beat predicting none, though for electrons only narrowly without the gaps of over 5 eV, but those between two metals on one substrate didn't: they were 0.44 eV off against 0.38, though 70% of those measured at 0.2 eV or more had the right sign. The works were compared with those of 62 pairs, mostly from liquid drops on ceramics or glass and then raised by 28% (the median by which the solid metals' calculated surface energies exceed their liquids' measured surface tensions), and were 0.76 J/m² too high on average, most of all on nitrides, SiC and diamond, and their differences were worse than predicting none (1.04 against 0.54 J/m²). The dipole is unchecked. Where two metals' barriers were calculated to differ by 0.65 eV or more, the measured difference was typically a third of that, so a ranking of metals is the calculation's, and may not hold in real contacts. The 25 electron barriers that were calculated at 0.6 eV or less, with 1.5 eV or more for holes, were 0.5 eV too low on average. About a fifth of the library was added after this comparison: most of its magnets, ordered alloys and semimetals, every crystal of over 24 atoms, and those with Pr, Nd or a noble gas. Eleven electron barriers with those metals, seven of them Cr's, were then 0.77 eV off, or 0.43 without Cr on BN, which was 2.2 eV too low. Three more were stopped unfinished.", "properties": {"electron barrier": {"bar": "missed, with an error in a change of substrate of 0.63 eV, against a bar of 0.40 and 1.31 for predicting no change", "least_change_taken_as_resolved": "0.65 eV"}, "hole barrier": {"bar": "missed, with an error in a change of substrate of 0.80 eV, against a bar of 0.40 and 1.71 for predicting no change", "least_change_taken_as_resolved": "0.8 eV"}}, "failed": {"a barrier's change between two metals on one substrate": "an error of 0.44 eV, against a bar of 0.40 and 0.38 for predicting no change", "work of separation": "an error in a change of 1.04 J/m², against a bar of 0.45 and 0.54 for predicting no change"}}, "known_limit": "Against measurements of liquid metals on crystals with a gap, this method's works of separation did worse than predicting no change. They are those of ideal, clean faces, and can be many times the measured ones, above all on diamond, SiC and nitrides.", "no_result": "In the learned potential PET-MAD the two crystals' atoms mix at once, so the search found no abrupt interface.", "run_times": ["HSE06 band edges of a bulk crystal in our DFT code (10 atoms): 19 s on 16 vCPUs (Intel Xeon).", "r²SCAN+rVV10 potentials and edges of a bulk crystal in our DFT code (10 atoms): 9 s on 16 vCPUs (AMD EPYC)."]}